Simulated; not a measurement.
{"formula": "FrAgF6", "space_group": "R-3m", "property": "Bader charges", "method": {"name": "r²SCAN, with Bader's analysis of the density", "program": "our DFT code", "known_error": "In our tests on over 100 crystals, our DFT code's and VASP's mean charges of an element differed by 0.01 e in the median, and by about 0.3 e at most, in perchlorates, where our DFT code's match a calculation with all the electrons."}, "notes": ["A Bader charge is not an oxidation state: in a salt it's usually smaller, and in an alloy it also counts how the atoms share the space.", "Our own script averages the atoms' charges, and gives any maximum of the density on a bond between two like atoms of a non-metal or metalloid to those atoms.", "The values leave out spin–orbit coupling.", "The remaining notes are on the crystal's structure and ground state.", "Nearly all the compounds of Fr from which the hull is built are copies of like elements' compounds, so a missing competing phase is likelier than usual.", "In our tests on oxides and fluorides of Cu or Ag that is beyond divalent, the gap in r²SCAN was typically 45 to 65% narrower than HSE06's, which may itself be too wide.", "With spin–orbit coupling a gap in r²SCAN is usually too narrow, so it needn't be nearer the real one than the gap without."], "structure": {"cell": {"a": 8.049, "c": 8.114}, "sites": [["Fr", "3a", 0, 0, 0], ["Ag", "3b", 0, 0, 0.5], ["F", "18h", 0.11, 0.89, 0.6368]], "relaxed_in": "r²SCAN", "starting_structure": "a guess, made by putting other elements into another crystal's structure, with its cell estimated from like compounds, by learned potentials and a fit to DFT's volumes"}, "values": {"mean_charges_e": {"Fr": 1.01, "Ag": 2.02, "F": -0.5}, "mean_basin_volumes_Å3": {"Fr": 38.9, "Ag": 9.7, "F": 17.0}}, "ground_state": {"method": "r²SCAN", "program": "our DFT code", "energy_above_hull_meV_per_atom": 0, "magnetic_order": "none"}, "run_times": {"this_property": ["Our DFT code, r²SCAN single point with Bader charges (8 atoms, 7×7×7 k-mesh): 12 s on 4 vCPUs (Intel Xeon)."]}}